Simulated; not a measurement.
{"formula": "FrTcF6", "space_group": "R-3m", "property": "orbital make-up of the electronic states", "method": {"name": "r²SCAN, with Löwdin's projections of the states", "program": "our DFT code", "known_error": "In our tests on 61 crystals, our DFT code and VASP agreed within 0.05 eV on a centre and 1 point on a share nine times in ten, but another choice of orbitals often changes a share by 10 to 60% of itself, and typically moves a centre by 0.1 eV, or by 0.3 for an early metal's d and 0.7 for a metal's p."}, "notes": ["Our DFT code projects the states on free atoms' orbitals, made orthogonal by Löwdin's method, and our own script averages over energy, so counts and shares are approximate.", "A shell's centre is the mean energy of the middle 80% of its filled states, over all its element's atoms, and its marks are the means around their 10% and 90% points. Its count includes its share of the bonds, so a formally empty shell has one too.", "What a shell has below the lowest energy that is counted, as in the 2s bands of N, O and F, is left out, so its count can be short.", "Energies are from the valence-band top, and states are counted down to −12 eV. A shell may have gaps between its marks, so its centre is a mean and needn't be a level. Weight in a distant band can pull a mark far out, and the centre too.", "The shares of the highest filled and the lowest empty state are means over any states that are degenerate with them. Those within 0.3 eV can differ, since a flatter band nearby can outweigh that state.", "The rest of the states lies in shells that aren't named, such as most elements' outer s, or in no orbital, as between the atoms. Most metals' empty p shells aren't projected on, so their neighbours' counts and shares take in part of that weight.", "The values leave out spin–orbit coupling.", "The remaining notes are on the crystal's structure and ground state.", "Nearly all the compounds of Fr from which the hull is built are copies of like elements' compounds, so a missing competing phase is likelier than usual.", "r²SCAN can choose the wrong magnetic order, or give one to a crystal that really has none."], "caution": "The crystal's structure or ground state is in some doubt; see the notes after the results.", "values": {"filled_shells": {"Tc 4d": {"electrons_per_atom": 4.2, "centre_eV": -4.67, "lower_mark_eV": -6.8, "upper_mark_eV": -0.1}, "F 2p": {"electrons_per_atom": 5.5, "centre_eV": -4.06, "lower_mark_eV": -6.2, "upper_mark_eV": -2.9}}, "shares_within_0.3_eV_of_the_valence_band_top_percent": {"Tc 4d": 58, "F 2p": 40, "the rest": 2}, "shares_within_0.3_eV_of_the_conduction_band_bottom_percent": {"Tc 4d": 63, "F 2p": 36, "the rest": 2}, "shares_of_the_highest_filled_state_percent": {"Tc 4d": 58, "F 2p": 41, "the rest": 1}, "shares_of_the_lowest_empty_state_percent": {"Tc 4d": 63, "F 2p": 34, "the rest": 3}, "other_spins_edge_below_the_valence_band_top_eV": 2.64, "other_spins_edge_above_the_conduction_band_bottom_eV": 0.92, "top_and_bottom_have_opposite_spins": false}, "structure": {"cell": {"a": 8.14, "c": 8.17}, "sites": [["Fr", "3a", 0, 0, 0], ["Tc", "3b", 0, 0, 0.5], ["F", "18h", 0.1083, 0.8917, 0.6337]], "relaxed_in": "r²SCAN", "starting_structure": "a guess, made by putting other elements into another crystal's structure, with its cell estimated from like compounds, by learned potentials and a fit to DFT's volumes"}, "ground_state": {"method": "r²SCAN", "program": "our DFT code", "energy_above_hull_meV_per_atom": 0, "magnetic_order": "ferromagnetic", "kind_of_order_is_decided_in_this_method": false}, "notes_on_the_results": {"notes": ["The remaining notes are on the crystal's structure and ground state.", "The magnetic order is undecided, since the lowest states are too close to rank with confidence.", "A distortion to a lower symmetry strains the crystal by up to 0.4% and shifts atoms by up to 0.03 Å, which is averaged out in the structure that is given.", "Without a U, the gap in r²SCAN of a compound with moments on an open d shell can be several times too narrow."]}, "run_times": {"this_property": ["Our DFT code, r²SCAN single point with density of states (8 atoms, 6×6×6 k-mesh, 11×11×11 k-mesh for the density of states, spin-polarised): 55 s on 16 vCPUs (Intel Xeon)."]}}